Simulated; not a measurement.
{"property": "local vibrational modes of a defect", "host": "rock-salt MgO", "formula": "MgO", "defect": "an interstitial O", "symbol": "O_i", "charge": "+1", "space_group_of_the_host": "Fm-3m", "series": ["Local modes of an interstitial atom in rock-salt MgO", "Local modes of O_i in rock-salt MgO, by charge", "Local modes of O_i(+1) across hosts"], "method": "Every value is calculated by DFT, and not measured, in the plane-wave PAW program VASP 6.6.1, and is in the meta-GGA r²SCAN unless it's under another method's name. The cell has 78 sites, on the lattice of r²SCAN in our DFT code, with one mean-value k-point, a cutoff of 500 eV and the PAW files Mg and O_GW_new. Its charge has a uniform background, and its forces no correction for that. Each run began with a rough one in PBEsol, from neutral atoms, whose mismatch in charge can set off a BRMIX warning there. The form and spin that it starts from were the lowest at this charge in HSE06, in a search of many sites, shapes and spins in our DFT code, in which this charge is stable for some Fermi levels. That leaves out states whose carrier spreads into the host's bands. Such a search misses a lower form in about 4% of cases. r²SCAN relaxed that start, and moved the light atom (O#1) by ±0.02 Å along three axes. The other force constants began as the perfect supercell's in r²SCAN, with guessed springs for new bonds. Those that a local mode needs were then calculated, by further moves along it, until at least 95% of it lay along calculated moves. That analysis is by our own code. To compare methods, the screened hybrid HSE06 and the GGAs PBEsol and RPBE were each set to relax the defect in that cell, and to move it there along the highest of those modes, up to three (only the highest of a degenerate set), allowing for a small change in their shape. All keep that one lattice. Each method's own would change its values. There is no dispersion term, spin–orbit coupling, temperature or zero-point expansion of the lattice.", "lab_check": "For modes of heavier atoms, r²SCAN passed a check against 45 measured lines in semiconductors, with none in an oxide. It found no mode for one. Its harmonic values of the rest were 2.0% off on average and 9% at worst, and its changes between defects in one host were 8% off, with the right sign in 269 of the 270 that were over 3%. HSE06 was about 2% off, and PBEsol and RPBE 3 to 4% too low. Over both H and heavier atoms, 45 isotope shifts were 4.6% off. Most of the measured lines were read in abstracts, reviews and tables, and no mode in a gap of the host's bands was among them.", "known_error": "In 95 defects in oxides, nitrides and other crystals with wide gaps, a cell of about twice this size changed local modes by 0.5% on average and 2.6% at most, but for one that relaxed otherwise. A 2×2×2 k-mesh changed those of about 120 defects by 0.2% on average and 3% at most. Harder PAW files at 950 eV changed 115 defects' modes by 0.5% on average and 7% at most. Moving every atom changed three defects' by at most 0.2%. A mode near a band's edge can count as local in one cell and not in another, and one can be missed if it's weakly localised, above all in a gap, or if it lies mostly on a displaced neighbour. Under 1,000 cm⁻¹ HSE06's values, which come from its forces, are now and then rough. ", "definitions": "A local mode here lies outside the perfect crystal's phonon bands (over 1% above their top, or in a gap and 2.5% clear of them), and has at least 30% of its kinetic energy on the light atoms and their neighbours. The defect's other atoms may have modes of their own, which are given apart, and only where they were calculated and lie over 2% above the bands. The point group is that of the atoms within about 3 Å of the defect, to 0.05 Å. Modes that it makes degenerate are given as one, at their mean, since the cell's shape and its k-points can split them, and can lower the point group too. Wavenumbers are harmonic unless they're called anharmonic, and are for each element's commonest isotope. Whether a mode shows in infrared absorption or Raman scattering isn't calculated. A light atom's force constants and own wavenumbers are with every other atom held, along its three principal axes, and aren't lines of a spectrum. Its quartiles are those of the wavenumbers among which its kinetic energy along that axis is shared once all atoms move. Inside the host's bands these are rough, since they rest mostly on the perfect crystal's force constants, and are no sharp lines. A small v is a vacancy.", "structure_in_r²SCAN": {"shape": "One O lies 0.68 Å from a 6-fold site of O, with 1 O at 1.36 Å and 3 Mg at 1.94 to 2.04 Å. Of the host's other atoms, these have drawn apart: Mg–O from 2.10 to 2.79 Å and Mg–O from 2.10 to 2.76 Å.", "point_group": "C2h", "atoms_Å": {"O#1": "0.000 0.000 0.000", "O#2": "-0.603 0.839 -0.887", "Mg#3": "-0.302 0.441 1.861", "Mg#4": "-0.293 -1.871 -0.462", "Mg#5": "1.948 0.400 -0.436"}, "largest_force_left_eV/Å": 0.005}, "electrons_in_r²SCAN": {"net_spin_μB": 1, "moments_in_the_atoms'_spheres_μB": {"O#1": 0.24, "O#2": 0.24}, "least_gap_within_one_spin_at_the_k_point_eV": 0.38, "energies_of_other_net_spins_above_it_unrelaxed_eV": {"3 μB": 5.82}}, "top_of_the_host's_phonon_bands_in_r²SCAN": "703 cm⁻¹, from the force constants of a perfect cell of 160 sites. Those lack the long-range field of the longest longitudinal optical waves, which may lie higher, or in a gap. Without that field a gap among the optical bands can also close, and a mode in it then isn't listed.", "local_modes": [{"r²SCAN_wavenumber_cm⁻¹": 1106, "degeneracy": 1, "lies": "57% above the host's phonon bands", "motion": "It mainly stretches O#2–O#1.", "shares_of_its_kinetic_energy": {"O#1": 0.49, "O#2": 0.49}, "moves_for_a_longest_of_1": {"O#1": "0.41 -0.62 0.67", "O#2": "-0.41 0.62 -0.67", "Mg#5": "0.05 -0.01 0.01"}, "changes_of_bonds_with_those_moves": {"O#1–O#2": 2.0, "O#1–Mg#3": -0.44, "O#1–Mg#4": -0.36}, "direction_of_O#1's_move": "11° from a ⟨111⟩ direction", "isotopes_in_r²SCAN": [{"change": "¹⁸O in place of ¹⁶O at O#1", "wavenumber_cm⁻¹": 1076, "shift_cm⁻¹": -30.3}, {"change": "¹⁸O in place of ¹⁶O at O#2", "wavenumber_cm⁻¹": 1076, "shift_cm⁻¹": -30.3}], "by_method_cm⁻¹": {"r²SCAN": 1106, "HSE06": 1290, "PBEsol": 1089, "RPBE": 1077}, "methods'_range_as_%_of_their_mean": 18.7}], "light_atoms_in_r²SCAN": [{"atom": "O#1", "neighbours_Å": {"O#2": 1.362, "Mg#3": 1.936, "Mg#4": 1.95, "Mg#5": 2.036}, "principal_axes": [{"axis": "-0.40 0.62 -0.67", "force_constant_eV/Å²": 38.5, "own_wavenumber_cm⁻¹": 809, "quartiles_cm⁻¹": [190, 590, 1110]}, {"axis": "-0.24 0.64 0.73", "force_constant_eV/Å²": 13.1, "own_wavenumber_cm⁻¹": 473, "quartiles_cm⁻¹": [220, 510, 590]}, {"axis": "0.88 0.46 -0.10", "force_constant_eV/Å²": 8.67, "own_wavenumber_cm⁻¹": 384, "quartiles_cm⁻¹": [210, 330, 480]}]}], "bonds_by_method_Å": {"O#1–O#2": {"r²SCAN": 1.362, "HSE06": 1.306, "PBEsol": 1.37, "RPBE": 1.379}}, "host_crystal": {"primitive_cell_Å": ["2.1019 -2.1019 0.0000", "-2.1019 0.0000 -2.1019", "2.1019 2.1019 0.0000"], "supercell_matrices": {"78 sites": [[-1, 3, 1], [1, 3, 4], [4, 3, 2]]}}, "run_times": ["r²SCAN relaxation, force constants and local modes, in VASP, in the small cell (79 atoms): 1,753 s on 16 vCPUs (Intel Xeon).", "HSE06 relaxation and displacements, in VASP, in the small cell (79 atoms): 1,970 s on 32 vCPUs (AMD EPYC).", "PBEsol relaxation and displacements, in VASP, in the small cell (79 atoms): 397 s on 16 vCPUs (AMD EPYC).", "RPBE relaxation and displacements, in VASP, in the small cell (79 atoms): 711 s on 16 vCPUs (AMD EPYC).", "r²SCAN single point at another spin, in VASP, in the small cell (79 atoms): 136 s on 16 vCPUs (AMD EPYC)."]}